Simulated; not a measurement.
{"series": "Wet etching by H₃O⁺ (hydrolysis), with 4 further water molecules: Si–OSiH₃, with OH or OSiH₃ on the centre", "what_changes": "the number of OSiH₃ groups on the centre", "about": "These values are gathered from the members' own records, and the series may have further members that aren't given here. A pair of members is compared in the methods that have both. The methods disagree on it if two put it in opposite orders, each by more than any stated margin, and it's otherwise too close to tell if one is within that margin. Signs are counted likewise. A percentage is null where the mean size is within the margin. Agreement between methods doesn't show that they're right.", "quantities": [{"quantity": "the free-energy barrier at 25 °C, in kJ/mol, as the largest rise from the separate reactants, their complex or an intermediate", "methods_and_checks": ["Each cluster is a free molecule, whose name gives the bond that breaks after a dash, or as atoms 1 and 2 of its SMILES, and one step's rate isn't a film's etch rate. The functionals' values are def2-TZVPD single points by PySCF 2.15.1, in SMD water unless another continuum is named, on B3LYP-D4's structures, which a learned potential proposed, and with B3LYP-D4's vibrations. Any CCSD(T) is Psi4 1.11's DLPNO, with MP2's correction to the basis limit and ωB97M-V's solvation. The separate reactants are the cluster alone, and the etchant with its waters, each at 1 mol/L but for water, which is pure. Every method's barrier is along the path whose top is the lowest found by ωB97M-V, though it may start from a minimum beside that path, and every method's highest free energy is on that same path, which needn't be the lowest by the other methods. These calculations missed their check against measurements. ωB97M-V's barriers are 13 kJ/mol (17%) off on average for molecules in water, and order 49 of 53 clearly different pairs rightly, but its differences are about as far off as the measured ones are large. Against films' etch rates it's 27 kJ/mol (30%) off for Si, Ge and their compounds, and 44 (54%) too low for metals' oxides. It orders only 24 of 35 clear pairs of films rightly, and wrongly makes nitride faster than silica in dilute HF, and Ge slower than Si in H₂O₂.", "H₃O⁺ has to stay beside the bond, and one of its own few waters attacks, so its barrier is probably higher than in a bath. ", "Water's own path also runs in such a bath, so a barrier above water's doesn't mean that this etchant slows the step."], "members": [{"member": "Si(OH)₃–OSiH₃", "note": "Associative.", "PBE0-D3(BJ)": 81.3, "r²SCAN-D4": 76.7, "LC-ωPBE-D3(BJ)": 82.1, "ωB97M-V in C-PCM": 83.3}, {"member": "Si(OSiH₃)(OH)₂–OSiH₃", "note": "Associative.", "PBE0-D3(BJ)": 83.2, "r²SCAN-D4": 79.0, "LC-ωPBE-D3(BJ)": 79.6, "ωB97M-V in C-PCM": 80.5}]}, {"quantity": "the path's highest free energy above the separate reactants at 25 °C, in kJ/mol", "methods_and_checks": ["Each cluster is a free molecule, whose name gives the bond that breaks after a dash, or as atoms 1 and 2 of its SMILES, and one step's rate isn't a film's etch rate. The functionals' values are def2-TZVPD single points by PySCF 2.15.1, in SMD water unless another continuum is named, on B3LYP-D4's structures, which a learned potential proposed, and with B3LYP-D4's vibrations. Any CCSD(T) is Psi4 1.11's DLPNO, with MP2's correction to the basis limit and ωB97M-V's solvation. The separate reactants are the cluster alone, and the etchant with its waters, each at 1 mol/L but for water, which is pure. Every method's barrier is along the path whose top is the lowest found by ωB97M-V, though it may start from a minimum beside that path, and every method's highest free energy is on that same path, which needn't be the lowest by the other methods. These calculations missed their check against measurements. ωB97M-V's barriers are 13 kJ/mol (17%) off on average for molecules in water, and order 49 of 53 clearly different pairs rightly, but its differences are about as far off as the measured ones are large. Against films' etch rates it's 27 kJ/mol (30%) off for Si, Ge and their compounds, and 44 (54%) too low for metals' oxides. It orders only 24 of 35 clear pairs of films rightly, and wrongly makes nitride faster than silica in dilute HF, and Ge slower than Si in H₂O₂.", "H₃O⁺ has to stay beside the bond, and one of its own few waters attacks, so its barrier is probably higher than in a bath. ", "Water's own path also runs in such a bath, so a barrier above water's doesn't mean that this etchant slows the step."], "members": [{"member": "Si(OH)₃–OSiH₃", "PBE0-D3(BJ)": 81.3, "r²SCAN-D4": 76.7, "LC-ωPBE-D3(BJ)": 82.1, "ωB97M-V in C-PCM": 83.3}, {"member": "Si(OSiH₃)(OH)₂–OSiH₃", "PBE0-D3(BJ)": 83.2, "r²SCAN-D4": 79.0, "LC-ωPBE-D3(BJ)": 79.6, "ωB97M-V in C-PCM": 80.5}]}]}